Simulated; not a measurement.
{"reaction": "Mo(cyclo[CH2CHCHCHCHCHCH])(CO)2 + Si(OH)2(OSiH3)2 → MoH(cyclo[CH2CHCHCHCHCHCH])(OSi(OH)(OSiH3)2)(CO)2", "site": "Si(OH)2(OSiH3)2 stands for a geminal silanol. The surface is silica.", "fragment": "Mo(cyclo[CH2CHCHCHCHCHCH])(CO)2 is a fragment of the precursor Mo(cyclo[CH2CHCHCHCHCHCH])(CO)3, and the cost of making it is left out.", "what": "Oxidative addition. It breaks H–O, and makes Mo–H and Mo–O.", "about": "In area-selective deposition, unwanted growth often starts at a few sites or flaws of the surface that should stay bare. This is one first reaction at such a site, of a precursor, a fragment of one, an inhibitor, a co-reactant or a by-product. The second reactant is a small molecule that stands for one site of a surface, and its other groups only cap the bonds that would go on into the solid. It's free in the gas, so it lacks the solid's stiffness, crowding and neighbouring sites, and a cap that bends round and binds can set a value or a trend. Each molecule is taken as a monomer, though some dimerise, as many of Al's do. The entropies and rates are those of two free molecules, so they don't give a chance of sticking to a surface. The reaction was listed by rule, so the same pair may react faster in another way, and its molecules may never have been made. A complex may be held by a cap, and needn't be the lowest. Formulas show which atoms were joined at the start, and no multiple bonds.", "method": {"program": "PySCF 2.15.1, in Gaussian basis sets with density fitting. Elements beyond Kr have scalar-relativistic core potentials, and lighter ones no relativity.", "search": "The learned potential OrbMol-v2 searched each molecule's shapes, conformers and spins. It sought the path from random guesses with the bonds half made, and by drawing the free molecules together, and followed each saddle down on both sides. Isomers of one complex are taken to interconvert freely.", "structures": "The lowest few forms of each molecule and the lowest path's saddles were relaxed in ωB97X-D3(BJ), in def2-TZVP with def2-SVP on C and H. So were that path's intermediates, and the reactants' complex and the deepest one where the potential binds them by over 34 kJ/mol, in one whole spin. That functional also gave the harmonic vibrations (by finite differences), the dipoles, the Mayer bond orders and the Hirshfeld charges, whose free atoms are spherical, spin-restricted Hartree–Fock ones.", "energies": "Single points on those structures in def2-TZVPD, with no counterpoise correction. ωB97M-V is the main method, and each molecule has the spin that is lowest in it. Open shells are unrestricted, and so is a singlet saddle, pair's complex or molecule with a partly filled d shell, where ωB97X-D3(BJ) finds that lower. Those states were tested for stability only in that functional, from which the others start. The d⁰ molecules of Cr, Ru and Os were tested too, unless a doubt says otherwise, but are taken as open shells only where all four functionals prefer that by 8 kJ/mol or more, since exact exchange favours it. Other singlet molecules are restricted and untested. r²SCAN has no exact exchange, and usually puts barriers too low. Spin–orbit coupling is left out, but for the levels of free O, OH and halogen atoms, which are from separate first-order PBE0 runs in our DFT code.", "thermal_terms": "Ideal gases at 1 bar, of rigid rotors with unscaled harmonic vibrations, each in one conformer. The entropy of modes under about 100 cm⁻¹ is damped by Grimme's formula. All the methods share these terms.", "rates": "Transition-state theory from the free reactants over each saddle, with Eckart's tunnelling. That is in series with their meeting, as hard spheres 5 Å across, and with the products' parting, by detailed balance with such a meeting (or for a single product, with its falling apart at kT/h). They're forward rates, in the limit of high pressure, with any complex in a steady state. An error of 10 kJ/mol changes one eightfold at 300 °C. The shared entropies' error can be tenfold too, and isn't in the spread.", "starts": "The second search also started from saddles that further searches had found on the potential, mostly by starting from the same molecule's at other sites."}, "known_errors": ["Against measurements on small molecules, ωB97M-V missed three of our five marks. Its reaction enthalpies are off by 7 kJ/mol on average (8%) in 27 cases with no transition metal, which passed, and by 20 (24%) in 14 with one, which missed. Its 16 rates of abstraction are off threefold on average, which passed. Its 12 other rates are off twentyfold, and their changes between like cases by 106%, which missed. The worst are its only two of transition metals: Ti(NMe2)4 with NH3 is ten million times too slow, for no known reason, and Fe(CO)4 with H2, which changes spin, 20,000 times too fast. Its 20 activation energies are off by 7 kJ/mol (42%), which missed. In that order CCSD(T), which lacks that Ti case, is off by 6%, 16%, elevenfold, eightfold and 21%. Four more cases have no calculated rate. Nearly all the rates are of silanes and germanes, and none is of Mo, W, Ru, Rh or Ir, nor of an exchange between centres, a silylation, an addition to an oxo or a transfer of O.", "In 47 random cases with a rate, most of them small, a separate search from other random starts gave one over ten times higher in 1 (2%), by 300,000 times, and over ten times lower in 2.", "DFT refines only the potential's lowest saddle for a stage, unless that fails. ", "No site's model was checked against a measurement on a surface. So a small difference between two sites may be chance."], "molecules": {"Mo(cyclo[CH2CHCHCHCHCHCH])(CO)2": {"spin": "singlet", "charges_e": ["Mo +0.37"], "dipole_D": 3.88, "symmetry_number": 1}, "Si(OH)2(OSiH3)2": {"spin": "singlet", "reacting_bonds": ["H–O 0.96 Å, order 0.93"], "dipole_D": 1.16, "symmetry_number": 1}, "MoH(cyclo[CH2CHCHCHCHCHCH])(OSi(OH)(OSiH3)2)(CO)2": {"spin": "singlet", "reacting_bonds": ["Mo–H 1.68 Å, order 0.80", "Mo–O 2.09 Å, order 0.61"], "charges_e": ["Mo +0.42"], "dipole_D": 4.9, "symmetry_number": 1}}, "the_parted_bond_in_the_product": "H–O 3.52 Å, order 0.00", "reaction_enthalpy_at_298_K_kJ_mol": {"ωB97M-V": -103.7, "PW6B95-D3(BJ)": -91.3, "PBE0-D3(BJ)": -84.2, "r²SCAN-D4": -94.6, "range": "19.5 kJ/mol, 21% of their mean size", "signs": "agree"}, "of_which_zero_point_kJ_mol": 0.0, "reaction_entropy_at_298_K_J_mol_K": -212.1, "ωB97M-V_reaction_free_energy_at_1_bar_kJ_mol": {"100 °C": -23.8, "200 °C": -1.6, "300 °C": 20.6, "400 °C": 42.7}, "paths": [{"whole_spin": "singlet", "tries": 226, "path": "The lowest that one search found. A lower one may exist.", "another_search": "Those tries were in two searches, and the other's path is 0.2 powers of ten slower at 300 °C in ωB97M-V.", "stages": [{"saddle_between": "the reactants' complex and the product, by descents in DFT", "imaginary_mode_cm-1": "1146i", "enthalpy_over_the_free_reactants_at_298_K_kJ_mol": {"ωB97M-V": -11.9, "PW6B95-D3(BJ)": -9.8, "PBE0-D3(BJ)": -17.5, "r²SCAN-D4": -30.7, "range": "20.9 kJ/mol, 120% of their mean size", "signs": "agree"}, "of_which_zero_point_kJ_mol": -5.9, "entropy_at_298_K_J_mol_K": -213.4, "parting": ["H–O 1.40 Å, order 0.23"], "forming": ["Mo–H 1.70 Å, order 0.56", "Mo–O 2.21 Å, order 0.34"], "charge_on_the_first_reactants_atoms_e": 0.27, "structure_Å": "Mo 0.00 0.00 0.00; C -1.69 0.77 -1.38; H -1.92 0.43 -2.39; C -2.27 0.04 -0.32; H -2.91 -0.80 -0.62; C -1.97 0.11 1.07; H -2.34 -0.72 1.68; C -1.08 1.03 1.68; H -0.87 0.84 2.73; C -0.90 2.46 1.18; H -0.27 3.01 1.90; H -1.87 2.99 1.13; C -0.21 2.45 -0.17; H 0.65 3.10 -0.32; C -0.72 1.83 -1.29; H -0.19 2.01 -2.23; C 1.45 0.28 1.34; O 2.21 0.50 2.17; C -0.07 -1.92 0.36; O -0.13 -3.06 0.53; O 0.21 0.22 -3.95; H 0.05 -0.02 -4.87; Si 1.08 -0.86 -3.07; O 1.44 -0.20 -1.65; H 1.27 -1.01 -0.52; O 2.46 -1.25 -3.87; Si 4.03 -0.98 -3.47; H 4.30 0.47 -3.33; H 4.86 -1.54 -4.57; H 4.37 -1.67 -2.20; O 0.21 -2.24 -2.93; Si 0.67 -3.81 -2.82; H 1.04 -4.33 -4.17; H -0.46 -4.60 -2.29; H 1.85 -3.94 -1.92"}], "lowest_complexes_found": [{"what": "the reactants' complex", "enthalpy_over_the_free_reactants_at_298_K_kJ_mol": {"ωB97M-V": -119.5, "PW6B95-D3(BJ)": -118.3, "PBE0-D3(BJ)": -124.2, "r²SCAN-D4": -118.0, "range": "6.2 kJ/mol, 5% of their mean size", "signs": "agree"}, "entropy_at_298_K_J_mol_K": -219.1, "parting": ["H–O 0.96 Å, order 0.93"], "forming": ["Mo–H 4.63 Å, order 0.00", "Mo–O 4.58 Å, order 0.00"], "other_bonds_between_the_two": ["Mo–Si 2.50 Å, order 0.74", "Mo–H 1.71 Å, order 0.58", "C–Si 2.71 Å, order 0.12"], "charge_on_the_first_reactants_atoms_e": 0.24}]}], "rates": {"°C": [100, 200, 300, 400], "log10_rate_constant_cm3_per_molecule_and_s": {"ωB97M-V": [-16.0, -16.2, -16.4, -16.4], "PW6B95-D3(BJ)": [-16.3, -16.5, -16.5, -16.6], "PBE0-D3(BJ)": [-15.2, -15.6, -15.8, -16.0], "r²SCAN-D4": [-13.3, -14.1, -14.6, -15.0], "range": [3.0, 2.4, 1.9, 1.6]}, "ωB97M-V_log10_chance_per_collision": [-6.3, -6.6, -6.8, -6.9], "ωB97M-V_limited_at_300_°C_by": "a saddle", "ωB97M-V_tunnelling_factor_at_the_highest_saddle": [1.0, 1.0, 1.0, 1.0]}, "doubts": ["Some of these results are doubtful; see the notes after them."], "notes_on_the_results": {"doubts": ["Its highest saddle lies below the free reactants in electronic energy, where transition-state theory overstates the rate. No barrier was sought on the way into the complex before it.", "The product's values are for its lowest isomer, whose new ligands are 137° apart. The path may end in a higher isomer that has them side by side, and no way between the two was sought."]}, "run_times": ["search over shapes, conformers and spins, with the learned potential OrbMol-v2, 2 runs (15 to 20 atoms): 82 to 135 s each on 4 vCPUs (AMD EPYC, Intel Xeon).", "ωB97X-D3(BJ) relaxations and vibrations, and single points in four functionals, in PySCF, 2 runs (15 to 20 atoms): 1,181 to 4,567 s each on 8 vCPUs (AMD EPYC).", "search over shapes, conformers and spins, with the learned potential OrbMol-v2 (35 atoms): 490 s on 16 vCPUs (AMD EPYC).", "ωB97X-D3(BJ) relaxations and vibrations, and single points in four functionals, in PySCF (35 atoms): 24,007 s on 32 vCPUs (AMD EPYC).", "search for a reaction's path, with the learned potential OrbMol-v2, 2 runs (35 atoms): 1,656 to 1,720 s each on 16 vCPUs (Intel Xeon).", "ωB97X-D3(BJ) saddle search and vibrations, and single points in four functionals, in PySCF, 2 runs (35 atoms): 15,038 to 31,051 s each on 32 vCPUs (AMD EPYC, Intel Xeon).", "ωB97X-D3(BJ) relaxation of a complex, its vibrations, and single points in four functionals, in PySCF, 2 runs (35 atoms): 12,805 to 13,858 s each on 32 vCPUs (AMD EPYC, Intel Xeon).", "search for forms with a further donor on the metal, with the learned potential OrbMol-v2 (35 atoms): 134 s on 8 vCPUs (AMD EPYC)."]}